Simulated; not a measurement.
{"reaction": "Hf(N(CH3)2)3Cp + cyclo[OSiH2OSiH2] → Hf(OSiH2OSiH2N(CH3)2)(N(CH3)2)2Cp", "site": "cyclo[OSiH2OSiH2] stands for a siloxane ring of two Si. The surface is silica.", "what": "Exchange, which opens the ring. It breaks Hf–N and Si–O, and makes Hf–O and Si–N.", "abbreviations": {"Cp": "cyclopentadienyl, C5H5"}, "about": "In area-selective deposition, unwanted growth often starts at a few sites or flaws of the surface that should stay bare. This is one first reaction at such a site, of a precursor, a fragment of one, an inhibitor, a co-reactant or a by-product. The second reactant is a small molecule that stands for one site of a surface, and its other groups only cap the bonds that would go on into the solid. It's free in the gas, so it lacks the solid's stiffness, crowding and neighbouring sites, and a cap that bends round and binds can set a value or a trend. Each molecule is taken as a monomer, though some dimerise, as many of Al's do. The entropies and rates are those of two free molecules, so they don't give a chance of sticking to a surface. The reaction was listed by rule, so the same pair may react faster in another way, and its molecules may never have been made. A complex may be held by a cap, and needn't be the lowest. Formulas show which atoms were joined at the start, and no multiple bonds.", "method": {"program": "PySCF 2.15.1, in Gaussian basis sets with density fitting. Elements beyond Kr have scalar-relativistic core potentials, and lighter ones no relativity.", "search": "The learned potential OrbMol-v2 searched each molecule's shapes, conformers and spins. It sought the path from random guesses with the bonds half made, and by drawing the free molecules together, and followed each saddle down on both sides. Isomers of one complex are taken to interconvert freely.", "structures": "The lowest few forms of each molecule and the lowest path's saddles were relaxed in ωB97X-D3(BJ), in def2-TZVP with def2-SVP on C and H. So were that path's intermediates, and the reactants' complex and the deepest one where the potential binds them by over 34 kJ/mol, in one whole spin. That functional also gave the harmonic vibrations (by finite differences), the dipoles, the Mayer bond orders and the Hirshfeld charges, whose free atoms are spherical, spin-restricted Hartree–Fock ones.", "energies": "Single points on those structures in def2-TZVPD, with no counterpoise correction. ωB97M-V is the main method, and each molecule has the spin that is lowest in it. Open shells are unrestricted, and so is a singlet saddle, pair's complex or molecule with a partly filled d shell, where ωB97X-D3(BJ) finds that lower. Those states were tested for stability only in that functional, from which the others start. The d⁰ molecules of Cr, Ru and Os were tested too, unless a doubt says otherwise, but are taken as open shells only where all four functionals prefer that by 8 kJ/mol or more, since exact exchange favours it. Other singlet molecules are restricted and untested. r²SCAN has no exact exchange, and usually puts barriers too low. Spin–orbit coupling is left out, but for the levels of free O, OH and halogen atoms, which are from separate first-order PBE0 runs in our DFT code.", "thermal_terms": "Ideal gases at 1 bar, of rigid rotors with unscaled harmonic vibrations, each in one conformer. The entropy of modes under about 100 cm⁻¹ is damped by Grimme's formula. All the methods share these terms.", "rates": "Transition-state theory from the free reactants over each saddle, with Eckart's tunnelling. That is in series with their meeting, as hard spheres 5 Å across, and with the products' parting, by detailed balance with such a meeting (or for a single product, with its falling apart at kT/h). They're forward rates, in the limit of high pressure, with any complex in a steady state. An error of 10 kJ/mol changes one eightfold at 300 °C. The shared entropies' error can be tenfold too, and isn't in the spread."}, "known_errors": ["Against measurements on small molecules, ωB97M-V missed three of our five marks. Its reaction enthalpies are off by 7 kJ/mol on average (8%) in 27 cases with no transition metal, which passed, and by 20 (24%) in 14 with one, which missed. Its 16 rates of abstraction are off threefold on average, which passed. Its 12 other rates are off twentyfold, and their changes between like cases by 106%, which missed. The worst are its only two of transition metals: Ti(NMe2)4 with NH3 is ten million times too slow, for no known reason, and Fe(CO)4 with H2, which changes spin, 20,000 times too fast. Its 20 activation energies are off by 7 kJ/mol (42%), which missed. In that order CCSD(T), which lacks that Ti case, is off by 6%, 16%, elevenfold, eightfold and 21%. Four more cases have no calculated rate. Nearly all the rates are of silanes and germanes, and none is of Mo, W, Ru, Rh or Ir, nor of an exchange between centres, a silylation, an addition to an oxo or a transfer of O.", "In 47 random cases with a rate, most of them small, a separate search from other random starts gave one over ten times higher in 1 (2%), by 300,000 times, and over ten times lower in 2.", "DFT refines only the potential's lowest saddle for a stage, unless that fails. ", "No site's model was checked against a measurement on a surface. So a small difference between two sites may be chance."], "molecules": {"Hf(N(CH3)2)3Cp": {"spin": "singlet", "reacting_bonds": ["Hf–N 2.05 Å, order 1.04"], "charges_e": ["Hf +0.63"], "dipole_D": 0.23, "symmetry_number": 1}, "cyclo[OSiH2OSiH2]": {"spin": "singlet", "reacting_bonds": ["Si–O 1.68 Å, order 1.06"], "charges_e": ["Si +0.50"], "dipole_D": 0.0, "symmetry_number": 4}, "Hf(OSiH2OSiH2N(CH3)2)(N(CH3)2)2Cp": {"spin": "singlet", "reacting_bonds": ["Hf–O 1.99 Å, order 0.91", "Si–N 1.71 Å, order 1.18"], "charges_e": ["Hf +0.66", "Si +0.42"], "dipole_D": 2.82, "symmetry_number": 1}}, "the_parted_bond_in_the_product": "Hf–N 4.58 Å, order 0.00", "reaction_enthalpy_at_298_K_kJ_mol": {"ωB97M-V": -198.5, "PW6B95-D3(BJ)": -193.3, "PBE0-D3(BJ)": -198.0, "r²SCAN-D4": -196.4, "range": "5.2 kJ/mol, 3% of their mean size", "signs": "agree"}, "of_which_zero_point_kJ_mol": 7.2, "reaction_entropy_at_298_K_J_mol_K": -166.2, "ωB97M-V_reaction_free_energy_at_1_bar_kJ_mol": {"100 °C": -135.2, "200 °C": -116.7, "300 °C": -98.1, "400 °C": -79.4}, "paths": [{"whole_spin": "singlet", "tries": 124, "path": "The lowest found. A lower one may exist.", "stages": [{"no_barrier": "On the potential the free reactants can fall together into an intermediate with both the old and the new bonds with no barrier. ωB97X-D3(BJ) single points at 17 places on that approach, from +7 to -147 kJ/mol over those molecules in their lowest spins, show none over 4 kJ/mol, though one between two of them wouldn't show, and that functional and basis tend to bind more than ωB97M-V does."}, {"saddle_between": "an intermediate with both the old and the new bonds and the product, by descents on the potential, whose saddle is like this one", "imaginary_mode_cm-1": "108i", "enthalpy_over_the_free_reactants_at_298_K_kJ_mol": {"ωB97M-V": -119.5, "PW6B95-D3(BJ)": -119.1, "PBE0-D3(BJ)": -112.2, "r²SCAN-D4": -109.1, "range": "10.4 kJ/mol, 9% of their mean size", "signs": "agree"}, "of_which_zero_point_kJ_mol": 13.0, "entropy_at_298_K_J_mol_K": -220.0, "parting": ["Hf–N 2.32 Å, order 0.42", "Si–O 1.96 Å, order 0.55"], "forming": ["Hf–O 2.19 Å, order 0.43", "Si–N 1.87 Å, order 0.77"], "charge_on_the_first_reactants_atoms_e": 0.22, "structure_Å": "Hf 0.00 0.00 0.00; C 0.44 2.98 -0.37; H 0.21 2.60 -1.38; H 1.52 2.90 -0.21; H 0.14 4.05 -0.34; N -0.29 2.21 0.65; C 0.14 2.63 1.98; H 1.21 2.42 2.11; H -0.42 2.09 2.75; H -0.02 3.71 2.12; C 2.84 0.72 -0.99; H 2.21 0.82 -1.88; H 3.35 1.69 -0.83; H 3.63 -0.02 -1.22; N 2.06 0.31 0.17; C 2.95 0.22 1.31; H 3.76 -0.52 1.14; H 3.45 1.19 1.52; H 2.42 -0.08 2.22; C -0.47 -0.38 -3.16; H 0.25 -0.27 -3.99; H -1.19 -1.17 -3.48; H -1.01 0.57 -3.09; N 0.20 -0.71 -1.93; C 1.12 -1.82 -2.12; H 1.87 -1.59 -2.90; H 0.59 -2.74 -2.43; H 1.67 -2.04 -1.19; C -0.63 -2.31 0.69; H -0.59 -3.07 -0.09; C 0.45 -1.93 1.53; H 1.46 -2.35 1.51; C -0.01 -0.90 2.39; H 0.56 -0.40 3.16; C -1.37 -0.65 2.08; H -2.01 0.08 2.56; C -1.75 -1.52 1.03; H -2.72 -1.55 0.54; O -1.82 0.95 -0.76; Si -2.12 2.49 0.41; H -1.99 3.96 0.70; H -2.69 1.83 1.60; O -3.41 2.68 -0.72; Si -3.22 1.29 -1.55; H -3.08 1.49 -3.01; H -4.26 0.26 -1.29"}], "lowest_complexes_found": [{"what": "an intermediate with both the old and the new bonds", "enthalpy_over_the_free_reactants_at_298_K_kJ_mol": {"ωB97M-V": -122.5, "PW6B95-D3(BJ)": -123.4, "PBE0-D3(BJ)": -115.8, "r²SCAN-D4": -111.3, "range": "12.1 kJ/mol, 10% of their mean size", "signs": "agree"}, "entropy_at_298_K_J_mol_K": -214.5, "parting": ["Hf–N 2.29 Å, order 0.48", "Si–O 1.80 Å, order 0.72"], "forming": ["Hf–O 2.23 Å, order 0.34", "Si–N 1.92 Å, order 0.67"], "charge_on_the_first_reactants_atoms_e": 0.2}, {"what": "the reactants' complex", "enthalpy_over_the_free_reactants_at_298_K_kJ_mol": {"ωB97M-V": -71.8, "PW6B95-D3(BJ)": -76.1, "PBE0-D3(BJ)": -73.0, "r²SCAN-D4": -67.8, "range": "8.3 kJ/mol, 11% of their mean size", "signs": "agree"}, "entropy_at_298_K_J_mol_K": -212.7, "parting": ["Hf–N 2.28 Å, order 0.46", "Si–O 1.70 Å, order 1.03"], "forming": ["Hf–O 3.77 Å, order 0.02", "Si–N 1.83 Å, order 0.79"], "other_bonds_between_the_two": ["Hf–Si 3.06 Å, order 0.17", "Hf–H 2.03 Å, order 0.37"], "charge_on_the_first_reactants_atoms_e": 0.28}]}], "rates": {"°C": [100, 200, 300, 400], "log10_rate_constant_cm3_per_molecule_and_s": {"ωB97M-V": [-9.6, -9.5, -9.5, -9.5], "PW6B95-D3(BJ)": [-9.6, -9.5, -9.5, -9.5], "PBE0-D3(BJ)": [-9.6, -9.5, -9.5, -9.5], "r²SCAN-D4": [-9.6, -9.5, -9.5, -9.5], "range": [0.0, 0.0, 0.0, 0.0]}, "ωB97M-V_log10_chance_per_collision": [0.0, 0.0, 0.0, 0.0], "ωB97M-V_limited_at_300_°C_by": "the reactants' meeting, so this is only a ceiling, and the need to line up can make the real rate far lower", "ωB97M-V_tunnelling_factor_at_the_highest_saddle": [1.0, 1.0, 1.0, 1.0]}, "doubts": ["Some of these results are doubtful; see the notes after them."], "notes_on_the_results": {"doubts": ["Its highest saddle lies below the free reactants in electronic energy, where transition-state theory overstates the rate."]}, "run_times": ["search over shapes, conformers and spins, with the learned potential OrbMol-v2, 2 runs (38 to 46 atoms): 230 to 407 s each on 16 vCPUs (AMD EPYC).", "ωB97X-D3(BJ) relaxations and vibrations, and single points in four functionals, in PySCF (38 atoms): 7,710 s on 16 vCPUs (AMD EPYC).", "search over shapes, conformers and spins, with the learned potential OrbMol-v2 (8 atoms): 16 s on 4 vCPUs (AMD EPYC).", "ωB97X-D3(BJ) relaxations and vibrations, and single points in four functionals, in PySCF (8 atoms): 87 s on 8 vCPUs (AMD EPYC).", "ωB97X-D3(BJ) relaxations and vibrations, and single points in four functionals, in PySCF (46 atoms): 14,528 s on 32 vCPUs (AMD EPYC).", "search for a reaction's path, with the learned potential OrbMol-v2 (46 atoms): 4,194 s on 16 vCPUs (AMD EPYC).", "ωB97X-D3(BJ) single points along a path, in PySCF (46 atoms): 1,617 s on 32 vCPUs (Intel Xeon).", "ωB97X-D3(BJ) saddle search and vibrations, and single points in four functionals, in PySCF (46 atoms): 16,790 s on 32 vCPUs (AMD EPYC).", "ωB97X-D3(BJ) relaxation of a complex, its vibrations, and single points in four functionals, in PySCF, 2 runs (46 atoms): 16,326 to 16,635 s each on 32 vCPUs (Intel Xeon)."]}